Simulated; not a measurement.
{"material": "R-3 La₄Ti₃O₁₂(10-14) on Amm2 BaTiO₃(100)", "family": "junctions of semiconductors and insulators", "design": {"substrate": "BaTiO3 Amm2", "film": "La4Ti3O12", "fit": 1}, "method": "One abrupt interface between two stoichiometric slabs in vacuum, at 0 K, with the film strained to the substrate. Indices are on the axes of each space group's standard setting. Each crystal was relaxed beforehand in r²SCAN+rVV10 in VASP. The learned potential PET-MAD ranked its faces and endings, and with D3 chose the arrangement, and but for magnetic metals and some other magnets set the film's thinning and inner displacements and each slab's far face, which DFT holds as they are. r²SCAN+rVV10 in our DFT code (PAW, 480 eV, dipole correction) relaxed up to 6 Å on each side of the interface, and the same atoms of each slab alone, for up to three pairs of endings. The values are those of the pair with the highest work of separation less the cost of its two cuts, which is the potential's less what the bare slabs gain in DFT. Band edges are those of the unstrained bulk crystals in HSE06, plus any spin–orbit shift from r²SCAN in VASP, lined up by the atoms' potentials in each slab's middle, and followed to the interface along any field there.", "check_against_measurements": {"summary": "The valence offsets were compared with published measurements on 103 pairs, whatever face was measured, and the conduction offsets on 40, many of them derived from measured gaps. They were 0.91 and 0.93 eV off (root mean square). Half of the valence offsets were within 0.38 eV, but 19 missed by over 1 eV, and the worst by 3.9 eV. Sorted afterwards, those with a face that is said to be made neutral by a partly filled plane, or with a warning of a field, did no better than predicting no change, and those with a gap of over 6 eV were about 1.2 eV off. The work and the dipole are unchecked. About a fifth of the library was added after this comparison: most of its magnets, ordered alloys and semimetals, every crystal of over 24 atoms, and those with Pr, Nd or a noble gas.", "properties": {"valence offset": {"bar": "missed, with a mean error in a change of 0.92 eV, against a bar of 0.35 and 1.76 for predicting no change", "least_change_taken_as_resolved": "0.95 eV"}, "conduction offset": {"bar": "missed, with a mean error in a change of 0.70 eV, against a bar of 0.35 and 1.42 for predicting no change", "least_change_taken_as_resolved": "0.95 eV"}}}, "known_limit": "Our DFT code often warns that a k-mesh, which is shifted off Γ, lacks the crystal's symmetry. For 107 bulk crystals with that warning, the HSE06 gaps were within 0.1 eV of VASP's. Its effect on the slabs is untested.", "warnings": ["Nothing tests how far the two crystals would react in time, or whether this interface could be grown. Other faces, endings or oxygen contents can give very different values."], "caution": "Some of these results are doubtful; see the notes after them.", "substrate": {"formula": "BaTiO3", "space_group": "Amm2", "lattice_lengths_A": [3.972, 5.668, 5.683], "face": "(100)", "cells_in_the_ending": 1, "outer_planes_before_relaxing": "TiO₂, BaO at 2.0 Å", "on_the_relaxed_bare_face": "each element's outermost atom lies at a depth of 0.0 Å for O, 0.1 Å for Ti and 1.9 Å for Ba", "hse06_gap_eV": 3.52, "r2scan_rvv10_gap_without_spin_orbit_coupling_eV": 2.44, "spin_orbit_coupling_included": true, "bare_ionisation_energy_eV": 7.51, "bare_electron_affinity_eV": 4.0}, "film": {"formula": "La4Ti3O12", "space_group": "R-3", "lattice_lengths_A": [5.55, 5.55, 26.082], "face": "(10-14)", "cells_in_the_ending": 1, "outer_planes_before_relaxing": "LaO, O at 0.6 Å, TiO at 1.0 Å, LaO at 1.5 Å (the cut goes through a plane of La₂O₃, and leaves it partly filled, with LaO)", "on_the_relaxed_bare_face": "each element's outermost atom lies at a depth of 0.0 Å for O, 0.4 Å for La and 1.0 Å for Ti", "note": "The lattice lengths are the unstrained crystal's, and the bare levels the strained film's.", "hse06_gap_eV": 4.5, "r2scan_rvv10_gap_without_spin_orbit_coupling_eV": 3.38, "spin_orbit_coupling_included": true, "bare_ionisation_energy_eV": 6.7, "bare_electron_affinity_eV": 2.2}, "fit": "1 cell of La₄Ti₃O₁₂(10-14) on 4 of BaTiO₃(100), with [1-210] along [001], in 64.4 Å² and 195 atoms; the film is strained by +5.0% and +2.4% in the plane and −2.3% along its normal", "values": {"valence_offset_eV": 0.04, "conduction_offset_eV": 1.02, "work_of_separation_J_per_m2": 1.67, "shortest_distance_across_A": 1.84, "interface_dipole_eV": -0.78, "alignment": "between types I and II, as the two valence edges are nearly level"}, "standard_errors": {}, "definitions": {"valence_offset_eV": "The film's valence edge less the substrate's.", "conduction_offset_eV": "The film's conduction edge less the substrate's.", "work_of_separation_J_per_m2": "The energy to part the interface into two relaxed slabs, with the film still strained.", "shortest_distance_across_A": "The shortest distance between an atom of the substrate and one of the film.", "interface_dipole_eV": "How far joining raises the film's levels against the substrate's, from where a common vacuum level puts them."}, "search": ["the learned potential PET-MAD, with D3's dispersion, relaxed 64 placings of 4 pairs of endings, and has a work of separation of 1.87 J/m² for this one", "BaTiO₃ ends, before relaxing and in one cell of its face, in TiO₂, BaO at 2.0 Å", "La₄Ti₃O₁₂ ends, before relaxing and in one cell of its face, in LaO, O at 0.6 Å, TiO at 1.0 Å, LaO at 1.5 Å (the cut goes through a plane of La₂O₃, and leaves it partly filled, with LaO)"], "other_endings": ["in the same DFT with La₄Ti₃O₁₂ ending in O, LaO at 0.5 Å, TiO at 1.2 Å, LaO at 1.7 Å (the cut goes through a plane of La₂O₂, and leaves it partly filled, with LaO), which ranks 0.12 J/m² behind: valence offset −0.84 eV, conduction offset +0.14 eV, dipole −1.49 eV and work of separation 1.48 J/m², with a bare ionisation energy of 6.86 eV for La₄Ti₃O₁₂ and O–Ti nearest across (its joined cell's furthest atom, of O, moved 1.09 Å; less sure, for the start of a reaction or of mixing)", "in the same DFT with BaTiO₃ ending in BaO, TiO₂ at 2.0 Å and La₄Ti₃O₁₂ ending in O, LaO at 0.5 Å, TiO at 1.2 Å, LaO at 1.7 Å (the cut goes through a plane of La₂O₂, and leaves it partly filled, with LaO), which ranks 0.75 J/m² behind: valence offset −1.67 eV, conduction offset −0.69 eV, dipole +1.28 eV and work of separation 0.85 J/m², with a bare ionisation energy of 3.91 eV for BaTiO₃, a bare ionisation energy of 6.86 eV for La₄Ti₃O₁₂ and La–O nearest across (its joined cell's furthest atom, of O, moved 1.20 Å)"], "bonding": "shortest distance across 1.84 Å (O–Ti, the film's atom first); contacts within 1.17 times their covalent radii and 0.7 Å of both atoms' shortest: O–Ti 4.7 per nm² at 1.84–1.95 Å, Ti–O 1.6 per nm² at 2.11 Å, La–O 9.3 per nm² at 2.36–3.12 Å", "structure": {"cell_A": [[4.024, 4.013, 0.0], [-8.006, 8.027, 0.0], [0.0, 0.0, 51.84]], "symbols": "Ba O Ti O O Ba O Ti O O Ba O Ti O O Ba O Ti O O Ba O Ti O O Ba O Ti O O Ba O Ti O O Ba O Ti O O Ba O Ti O O Ba O Ti O O Ba O Ti O O Ba O Ti O O Ba O Ti O O Ba O Ti O O Ba O Ti O O Ba O Ti O O Ba O Ti O O Ba O Ti O O Ba O Ti O O Ba O Ti O O La O O Ti O O La O O Ti O O La O O Ti O La O O La O Ti O O La O O Ti O O La O O Ti O La O O La O Ti O O La O O Ti O O La O O Ti O La O O La O Ti O O La O O Ti O O La O O Ti O La O O La O Ti O O La O O Ti O O La O O Ti O O La", "substrate_atoms": 100, "positions_from_the_learned_potential_A": [[-4.0, 4.01, 6.65], [-1.94, 6.08, 6.6], [-2.02, 5.99, 8.49], [-1.96, 4.08, 8.51], [-3.93, 6.06, 8.51], [-4.0, 4.02, 10.55], [-1.94, 6.08, 10.54], [-2.03, 5.98, 12.51], [-1.95, 4.09, 12.51], [-3.92, 6.07, 12.51], [-4.0, 4.02, 14.49], [-1.94, 6.08, 14.49], [-2.03, 5.98, 16.48], [-1.95, 4.09, 16.48], [-3.92, 6.07, 16.48], [-4.0, 4.02, 18.46], [-1.94, 6.08, 18.46], [-2.0, 6.0, 20.37], [-1.93, 4.13, 20.46], [-3.87, 6.1, 20.49], [-3.91, 4.1, 22.39], [-1.75, 6.13, 22.4], [-1.82, 6.1, 24.22], [-1.82, 4.29, 24.51], [-3.63, 6.17, 24.36], [-3.99, 8.02, 6.65], [-5.95, 6.08, 6.6], [-2.01, 10.0, 8.49], [-1.94, 8.1, 8.51], [-3.92, 10.07, 8.51], [-3.99, 8.03, 10.55], [-5.95, 6.08, 10.54], [-2.02, 9.99, 12.51], [-1.94, 8.11, 12.51], [-3.91, 10.08, 12.51], [-3.99, 8.03, 14.49], [-5.95, 6.08, 14.49], [-2.02, 9.99, 16.48], [-1.94, 8.11, 16.48], [-3.91, 10.08, 16.48], [-3.99, 8.03, 18.46], [-5.95, 6.08, 18.46], [-2.05, 9.99, 20.45], [-1.91, 8.14, 20.46], [-3.9, 10.07, 20.45], [-4.02, 8.04, 22.51], [-6.0, 6.11, 22.47], [-2.2, 10.03, 24.46], [-1.74, 8.17, 24.45], [-3.98, 10.1, 24.6], [-8.0, 8.02, 6.65], [2.07, 2.06, 6.6], [-6.02, 10.0, 8.49], [-5.96, 8.1, 8.51], [0.07, 2.05, 8.51], [-8.0, 8.03, 10.55], [2.07, 2.06, 10.54], [1.97, 1.97, 12.51], [-5.95, 8.11, 12.51], [0.09, 2.06, 12.51], [0.01, 0.01, 14.49], [-5.94, 10.09, 14.49], [1.97, 1.97, 16.48], [-5.95, 8.11, 16.48], [0.09, 2.06, 16.48], [0.01, 0.01, 18.46], [-5.94, 10.09, 18.46], [1.94, 1.94, 20.43], [-5.96, 8.11, 20.45], [0.09, 2.04, 20.47], [3.96, 3.97, 22.44], [-5.94, 10.04, 22.46], [1.74, 1.97, 24.4], [-5.94, 8.08, 24.55], [-0.02, 2.0, 24.16], [0.02, 4.01, 6.65], [-1.95, 2.06, 6.6], [1.99, 5.99, 8.49], [2.06, 4.08, 8.51], [0.08, 6.06, 8.51], [0.02, 4.02, 10.55], [-1.95, 2.06, 10.54], [1.98, 5.98, 12.51], [2.07, 4.09, 12.51], [0.1, 6.07, 12.51], [0.02, 4.02, 14.49], [-1.95, 2.06, 14.49], [1.98, 5.98, 16.48], [2.07, 4.09, 16.48], [0.1, 6.07, 16.48], [0.02, 4.02, 18.46], [-1.95, 2.06, 18.46], [1.96, 5.95, 20.48], [2.05, 4.08, 20.46], [0.1, 6.09, 20.4], [0.0, 4.01, 22.44], [1.99, 6.05, 22.42], [2.04, 5.86, 24.58], [2.03, 4.0, 24.52], [0.21, 6.3, 24.63], [-6.62, 9.0, 44.55], [-4.0, 6.71, 45.24], [0.89, 3.23, 44.19], [-3.44, 5.75, 43.97], [-0.93, 1.37, 44.06], [-2.16, 4.14, 43.84], [-0.06, 6.53, 43.25], [-4.77, 4.85, 43.1], [-7.02, 7.39, 43.1], [-0.67, 2.97, 43.15], [-2.53, 6.76, 42.69], [-4.95, 9.18, 42.9], [2.49, 3.77, 42.32], [0.71, 1.92, 41.98], [-0.02, 4.57, 41.94], [-6.12, 8.31, 41.62], [-1.92, 2.21, 41.64], [-2.71, 9.05, 41.72], [-0.3, 7.14, 41.05], [-5.17, 6.8, 41.02], [-3.0, 5.31, 40.77], [-3.71, 11.63, 40.63], [0.51, 5.71, 40.27], [-5.4, 9.38, 40.17], [1.75, 4.01, 39.73], [-0.17, 2.37, 39.75], [-0.88, 4.84, 39.38], [-2.75, 7.23, 39.44], [-4.67, 10.92, 39.14], [1.41, 6.59, 38.85], [-4.48, 4.97, 38.9], [-5.28, 7.49, 38.58], [-3.11, 9.82, 38.62], [0.1, 0.38, 38.09], [-1.87, 8.11, 38.0], [-5.66, 10.18, 37.62], [-2.48, 4.71, 37.4], [-0.21, 3.01, 37.32], [-1.02, 6.69, 37.19], [1.24, 4.99, 37.11], [-3.58, 7.54, 36.88], [0.63, 1.59, 36.5], [-1.34, 9.31, 36.41], [-6.14, 7.9, 35.9], [-3.96, 10.23, 35.92], [3.25, 4.73, 35.6], [-2.65, 3.11, 35.66], [-4.57, 6.8, 35.36], [1.51, 2.46, 35.06], [-0.35, 4.86, 35.12], [-1.15, 7.38, 34.8], [-3.0, 5.7, 34.83], [-3.78, 8.3, 34.31], [-1.76, 3.98, 34.22], [-5.56, 6.05, 33.84], [1.65, 4.6, 33.61], [-4.09, 10.92, 33.53], [-0.92, 2.56, 33.41], [-6.66, 8.89, 33.33], [0.55, 7.43, 33.1], [-3.25, 9.5, 32.72], [-1.24, 5.19, 32.63], [-2.01, 7.79, 32.11], [-3.85, 6.11, 32.14], [-4.66, 8.63, 31.82], [1.48, 3.0, 31.88], [-0.44, 6.69, 31.58], [-2.36, 10.33, 31.26], [-0.27, 0.73, 31.36], [-1.05, 3.22, 31.03], [1.06, 5.51, 31.01], [-3.58, 4.15, 30.63], [2.42, 3.84, 30.42], [-1.44, 5.98, 30.05], [-6.23, 8.58, 29.96], [-3.99, 6.85, 29.67], [-4.69, 10.5, 29.62], [-2.61, 8.86, 29.23], [0.69, 2.76, 29.28], [-3.05, 5.41, 28.98], [2.59, 4.96, 28.85], [-1.82, 3.63, 28.64], [0.35, 5.99, 28.5], [-0.48, 8.34, 28.21], [-6.79, 7.6, 27.93], [-0.44, 2.81, 27.74], [-2.38, 5.98, 27.42], [-4.25, 8.79, 27.49], [2.94, 3.43, 27.13], [1.5, 1.75, 26.36], [0.37, 4.18, 27.03], [-5.59, 8.04, 26.6], [-1.57, 1.97, 26.39], [-5.52, 6.18, 26.2], [-3.83, 4.47, 25.98]], "relaxed_positions_A": [[-4.0, 4.01, 6.65], [-1.94, 6.08, 6.6], [-2.02, 5.99, 8.49], [-1.96, 4.08, 8.51], [-3.93, 6.06, 8.51], [-4.0, 4.02, 10.55], [-1.94, 6.08, 10.54], [-2.03, 5.98, 12.51], [-1.95, 4.09, 12.51], [-3.92, 6.07, 12.51], [-4.0, 4.02, 14.49], [-1.94, 6.08, 14.49], [-2.03, 5.98, 16.48], [-1.95, 4.09, 16.48], [-3.92, 6.07, 16.48], [-4.0, 4.02, 18.46], [-1.94, 6.08, 18.46], [-2.0, 6.0, 20.38], [-1.93, 4.13, 20.46], [-3.87, 6.1, 20.5], [-3.9, 4.1, 22.39], [-1.76, 6.13, 22.41], [-1.81, 6.11, 24.23], [-1.83, 4.29, 24.54], [-3.63, 6.18, 24.37], [-3.99, 8.02, 6.65], [-5.95, 6.08, 6.6], [-2.01, 10.0, 8.49], [-1.94, 8.1, 8.51], [-3.92, 10.07, 8.51], [-3.99, 8.03, 10.55], [-5.95, 6.08, 10.54], [-2.02, 9.99, 12.51], [-1.94, 8.11, 12.51], [-3.91, 10.08, 12.51], [-3.99, 8.03, 14.49], [-5.95, 6.08, 14.49], [-2.02, 9.99, 16.48], [-1.94, 8.11, 16.48], [-3.91, 10.08, 16.48], [-3.99, 8.03, 18.46], [-5.95, 6.08, 18.46], [-2.05, 9.99, 20.47], [-1.91, 8.13, 20.46], [-3.9, 10.07, 20.45], [-4.02, 8.04, 22.52], [-6.0, 6.11, 22.46], [-2.2, 10.03, 24.47], [-1.75, 8.18, 24.44], [-3.99, 10.09, 24.6], [-8.0, 8.02, 6.65], [2.07, 2.06, 6.6], [-6.02, 10.0, 8.49], [-5.96, 8.1, 8.51], [0.07, 2.05, 8.51], [-8.0, 8.03, 10.55], [2.07, 2.06, 10.54], [1.97, 1.97, 12.51], [-5.95, 8.11, 12.51], [0.09, 2.06, 12.51], [0.01, 0.01, 14.49], [-5.94, 10.09, 14.49], [1.97, 1.97, 16.48], [-5.95, 8.11, 16.48], [0.09, 2.06, 16.48], [0.01, 0.01, 18.46], [-5.94, 10.09, 18.46], [1.94, 1.94, 20.46], [-5.96, 8.1, 20.45], [0.08, 2.04, 20.47], [3.96, 3.97, 22.45], [-5.95, 10.03, 22.45], [1.75, 1.97, 24.42], [-5.94, 8.08, 24.54], [-0.03, 2.0, 24.18], [0.02, 4.01, 6.65], [-1.95, 2.06, 6.6], [1.99, 5.99, 8.49], [2.06, 4.08, 8.51], [0.08, 6.06, 8.51], [0.02, 4.02, 10.55], [-1.95, 2.06, 10.54], [1.98, 5.98, 12.51], [2.07, 4.09, 12.51], [0.1, 6.07, 12.51], [0.02, 4.02, 14.49], [-1.95, 2.06, 14.49], [1.98, 5.98, 16.48], [2.07, 4.09, 16.48], [0.1, 6.07, 16.48], [0.02, 4.02, 18.46], [-1.95, 2.06, 18.46], [1.96, 5.95, 20.5], [2.05, 4.08, 20.46], [0.1, 6.09, 20.4], [0.01, 4.01, 22.46], [1.99, 6.05, 22.42], [2.05, 5.85, 24.63], [2.03, 3.99, 24.54], [0.21, 6.31, 24.63], [-6.63, 8.98, 44.59], [-4.0, 6.69, 45.28], [0.89, 3.21, 44.23], [-3.44, 5.73, 44.02], [-0.93, 1.35, 44.1], [-2.16, 4.12, 43.89], [-0.06, 6.51, 43.3], [-4.77, 4.82, 43.14], [-7.02, 7.37, 43.15], [-0.67, 2.95, 43.2], [-2.53, 6.74, 42.74], [-4.95, 9.16, 42.94], [2.49, 3.75, 42.37], [0.7, 1.9, 42.03], [-0.02, 4.54, 41.99], [-6.12, 8.29, 41.67], [-1.92, 2.19, 41.69], [-2.72, 9.03, 41.77], [-0.3, 7.12, 41.09], [-5.17, 6.78, 41.07], [-3.0, 5.28, 40.82], [-3.71, 11.61, 40.68], [0.51, 5.69, 40.32], [-5.4, 9.36, 40.21], [1.75, 3.99, 39.78], [-0.17, 2.34, 39.8], [-0.88, 4.82, 39.43], [-2.75, 7.21, 39.49], [-4.67, 10.9, 39.19], [1.41, 6.57, 38.89], [-4.48, 4.95, 38.95], [-5.28, 7.47, 38.63], [-3.11, 9.8, 38.66], [0.1, 0.36, 38.14], [-1.87, 8.09, 38.05], [-5.66, 10.15, 37.67], [-2.48, 4.69, 37.44], [-0.21, 2.99, 37.36], [-1.02, 6.67, 37.24], [1.24, 4.97, 37.15], [-3.58, 7.52, 36.93], [0.63, 1.57, 36.55], [-1.34, 9.29, 36.46], [-6.14, 7.88, 35.94], [-3.96, 10.21, 35.97], [3.24, 4.71, 35.65], [-2.65, 3.09, 35.71], [-4.57, 6.78, 35.41], [1.51, 2.44, 35.11], [-0.35, 4.84, 35.17], [-1.15, 7.36, 34.84], [-3.01, 5.68, 34.88], [-3.78, 8.28, 34.36], [-1.77, 3.96, 34.27], [-5.56, 6.03, 33.89], [1.65, 4.58, 33.66], [-4.09, 10.9, 33.58], [-0.92, 2.54, 33.45], [-6.66, 8.87, 33.37], [0.55, 7.41, 33.15], [-3.25, 9.48, 32.77], [-1.24, 5.17, 32.68], [-2.01, 7.77, 32.16], [-3.86, 6.08, 32.19], [-4.66, 8.61, 31.87], [1.48, 2.98, 31.93], [-0.44, 6.67, 31.62], [-2.36, 10.3, 31.3], [-0.27, 0.71, 31.4], [-1.03, 3.19, 31.09], [1.03, 5.48, 31.03], [-3.61, 4.13, 30.66], [2.43, 3.82, 30.48], [-1.48, 6.01, 30.09], [-6.21, 8.54, 29.97], [-4.03, 6.81, 29.7], [-4.67, 10.49, 29.67], [-2.57, 8.76, 29.36], [0.71, 2.75, 29.31], [-3.06, 5.36, 29.01], [2.59, 4.95, 28.9], [-1.81, 3.62, 28.7], [0.34, 5.94, 28.56], [-0.48, 8.3, 28.22], [-6.78, 7.6, 27.93], [-0.45, 2.79, 27.8], [-2.4, 5.93, 27.45], [-4.27, 8.78, 27.55], [2.94, 3.38, 27.22], [1.52, 1.73, 26.35], [0.37, 4.15, 27.07], [-5.57, 8.04, 26.62], [-1.58, 1.96, 26.42], [-5.53, 6.17, 26.19], [-3.84, 4.47, 25.99]], "largest_force_eV_per_A": 0.045}, "notes_on_the_results": {"warnings": ["In the slab of La₄Ti₃O₁₂, the elements' potentials have shifted from the bulk's by amounts that differ by 0.28 eV, and their mean places its edges.", "La₄Ti₃O₁₂'s bare levels, and so the dipole, are those of its partly filled plane, and may be far from a real surface's. So may the line-up, where the crystals hardly bond.", "The joined cell has rearranged, moving an atom of La in La₄Ti₃O₁₂ by 1.4 Å, and another search could end elsewhere.", "The crystals have begun to react or mix, and the values include that. These atoms have lost at least half of their shortest bonds to their own crystal, and are bonded to the other: 2 O of BaTiO₃ (from Ti to La).", "Alone, the slab of La₄Ti₃O₁₂ has rearranged, moving an atom of O by 2.6 Å. Its bare levels are that slab's, and the work is measured against it."]}, "run_times": ["structure search with the learned potential PET-MAD and D3 (195 atoms): 645 s on 16 vCPUs (AMD EPYC).", "r²SCAN+rVV10 potentials and edges of a bulk crystal in our DFT code, 2 runs (5 to 19 atoms): 8 to 17 s each on 16 vCPUs (AMD EPYC, Intel Xeon).", "HSE06 band edges of a bulk crystal in our DFT code (5 atoms): 19 s on 16 vCPUs (Intel Xeon).", "HSE06 band edges of a bulk crystal in our DFT code (19 atoms): 15 s on 60 vCPUs (AMD EPYC).", "r²SCAN+rVV10 relaxation of a slab in our DFT code, 7 runs (95 to 195 atoms): 97 to 1,105 s each on 16 vCPUs (AMD EPYC).", "r²SCAN+rVV10 single point of a slab in our DFT code, 7 runs (95 to 195 atoms): 39 to 273 s each on 16 vCPUs (AMD EPYC, Intel Xeon)."]}